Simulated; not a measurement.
{"material": "R3m MoS₂(0001) on Pm-3m SrTiO₃(100)", "family": "junctions of semiconductors and insulators", "design": {"substrate": "SrTiO3", "film": "MoS2 R3m", "fit": 1}, "method": "One abrupt interface between two stoichiometric slabs in vacuum, at 0 K, with the film strained to the substrate. Indices are on the axes of each space group's standard setting. Each crystal was relaxed beforehand in r²SCAN+rVV10 in VASP. The learned potential PET-MAD ranked its faces and endings, and with D3 chose the arrangement, and but for magnetic metals and some other magnets set the film's thinning and inner displacements and each slab's far face, which DFT holds as they are. r²SCAN+rVV10 in our DFT code (PAW, 480 eV, dipole correction) relaxed up to 6 Å on each side of the interface, and the same atoms of each slab alone, for up to three pairs of endings. The values are those of the pair with the highest work of separation less the cost of its two cuts, which is the potential's less what the bare slabs gain in DFT. Band edges are those of the unstrained bulk crystals in HSE06, plus any spin–orbit shift from r²SCAN in VASP, lined up by the atoms' potentials in each slab's middle, and followed to the interface along any field there.", "check_against_measurements": {"summary": "The valence offsets were compared with published measurements on 103 pairs, whatever face was measured, and the conduction offsets on 40, many of them derived from measured gaps. They were 0.91 and 0.93 eV off (root mean square). Half of the valence offsets were within 0.38 eV, but 19 missed by over 1 eV, and the worst by 3.9 eV. Sorted afterwards, those with a face that is said to be made neutral by a partly filled plane, or with a warning of a field, did no better than predicting no change, and those with a gap of over 6 eV were about 1.2 eV off. The work and the dipole are unchecked. About a fifth of the library was added after this comparison: most of its magnets, ordered alloys and semimetals, every crystal of over 24 atoms, and those with Pr, Nd or a noble gas.", "properties": {"valence offset": {"bar": "missed, with a mean error in a change of 0.92 eV, against a bar of 0.35 and 1.76 for predicting no change", "least_change_taken_as_resolved": "0.95 eV"}, "conduction offset": {"bar": "missed, with a mean error in a change of 0.70 eV, against a bar of 0.35 and 1.42 for predicting no change", "least_change_taken_as_resolved": "0.95 eV"}}}, "known_limit": "Our DFT code often warns that a k-mesh, which is shifted off Γ, lacks the crystal's symmetry. For 107 bulk crystals with that warning, the HSE06 gaps were within 0.1 eV of VASP's. Its effect on the slabs is untested.", "warnings": ["Nothing tests how far the two crystals would react in time, or whether this interface could be grown. Other faces, endings or oxygen contents can give very different values."], "substrate": {"formula": "SrTiO3", "space_group": "Pm-3m", "lattice_lengths_A": [3.902, 3.902, 3.902], "face": "(100)", "cells_in_the_ending": 1, "outer_planes_before_relaxing": "TiO₂, SrO at 2.0 Å", "on_the_relaxed_bare_face": "each element's outermost atom lies at a depth of 0.0 Å for O, 0.1 Å for Ti and 1.8 Å for Sr", "hse06_gap_eV": 3.34, "r2scan_rvv10_gap_without_spin_orbit_coupling_eV": 2.27, "spin_orbit_coupling_included": true, "bare_ionisation_energy_eV": 7.16, "bare_electron_affinity_eV": 3.82}, "film": {"formula": "MoS2", "space_group": "R3m", "lattice_lengths_A": [3.178, 3.178, 18.608], "face": "(0001)", "cells_in_the_ending": 1, "outer_planes_before_relaxing": "S, Mo at 1.6 Å", "on_the_relaxed_bare_face": "each element's outermost atom lies at a depth of 0.0 Å for S and 1.5 Å for Mo", "note": "The lattice lengths are the unstrained crystal's, and the bare levels the strained film's.", "hse06_gap_eV": 1.41, "r2scan_rvv10_gap_without_spin_orbit_coupling_eV": 1.02, "spin_orbit_coupling_included": true, "bare_ionisation_energy_eV": 5.84, "bare_electron_affinity_eV": 4.43}, "fit": "5 cells of MoS₂(0001) on 3 of SrTiO₃(100), with [10-10] along [011], in 45.7 Å² and 135 atoms; the film is strained by +4.2% and +0.3% in the plane and −0.7% along its normal", "values": {"valence_offset_eV": 1.16, "conduction_offset_eV": -0.77, "work_of_separation_J_per_m2": 0.51, "shortest_distance_across_A": 2.85, "interface_dipole_eV": -0.16, "alignment": "straddling (type I), with the lower conduction edge in MoS₂ and the higher valence edge in MoS₂"}, "standard_errors": {}, "definitions": {"valence_offset_eV": "The film's valence edge less the substrate's.", "conduction_offset_eV": "The film's conduction edge less the substrate's.", "work_of_separation_J_per_m2": "The energy to part the interface into two relaxed slabs, with the film still strained.", "shortest_distance_across_A": "The shortest distance between an atom of the substrate and one of the film.", "interface_dipole_eV": "How far joining raises the film's levels against the substrate's, from where a common vacuum level puts them."}, "search": ["the learned potential PET-MAD, with D3's dispersion, relaxed 32 placings of 2 pairs of endings, and has a work of separation of 0.64 J/m² for this one", "SrTiO₃ ends, before relaxing and in one cell of its face, in TiO₂, SrO at 2.0 Å", "MoS₂ ends, before relaxing and in one cell of its face, in S, Mo at 1.6 Å"], "other_endings": ["in the same DFT with SrTiO₃ ending in SrO, TiO₂ at 2.0 Å, which ranks 0.05 J/m² behind: valence offset −0.44 eV, conduction offset −2.36 eV, dipole +0.81 eV and work of separation 0.47 J/m², with a bare ionisation energy of 4.59 eV for SrTiO₃ and S–O nearest across (its joined cell's furthest atom, of Sr, moved 0.18 Å; less sure, for a field in a slab and next to no gap in the joined cell)"], "bonding": "shortest distance across 2.85 Å (S–Ti, the film's atom first); contacts within 1.17 times their covalent radii and 0.7 Å of both atoms' shortest: S–Ti 4.4 per nm² at 2.85–2.96 Å", "structure": {"cell_A": [[3.902, 3.902, 0.0], [-7.804, 3.902, 0.0], [0.0, 0.0, 56.0]], "symbols": "Sr O Ti O O Sr O Ti O O Sr O Ti O O Sr O Ti O O Sr O Ti O O Sr O Ti O O Sr O Ti O O Sr O Ti O O Sr O Ti O O Sr O Ti O O Sr O Ti O O Sr O Ti O O Sr O Ti O O Sr O Ti O O Sr O Ti O O S Mo S S Mo S S Mo S S Mo S S Mo S S Mo S S Mo S S Mo S S Mo S S Mo S S Mo S S Mo S S Mo S S Mo S S Mo S S Mo S S Mo S S Mo S S Mo S S Mo S", "substrate_atoms": 75, "positions_from_the_learned_potential_A": [[-3.9, 3.9, 7.34], [-1.95, 5.85, 7.13], [-1.95, 5.85, 9.03], [-3.9, 5.85, 9.07], [-1.95, 3.9, 9.07], [-3.9, 3.9, 11.08], [-1.95, 5.85, 11.04], [-1.95, 5.85, 12.97], [-3.9, 5.85, 12.97], [-1.95, 3.9, 12.97], [-3.9, 3.9, 14.92], [-1.95, 5.85, 14.92], [-1.95, 5.85, 16.88], [-3.9, 5.85, 16.88], [-1.95, 3.9, 16.88], [-3.9, 3.9, 18.83], [-1.95, 5.85, 18.83], [-1.99, 5.83, 20.76], [-3.88, 5.87, 20.76], [-1.93, 3.91, 20.76], [-3.94, 3.87, 22.81], [-1.94, 5.88, 22.71], [-2.02, 5.78, 24.58], [-3.86, 5.9, 24.64], [-1.93, 3.94, 24.6], [-7.8, 3.9, 7.34], [-5.86, 5.85, 7.13], [1.95, 1.95, 9.03], [-0.0, 1.95, 9.07], [-5.85, 3.9, 9.07], [-7.8, 3.9, 11.08], [-5.85, 5.85, 11.04], [1.95, 1.95, 12.97], [0.0, 1.95, 12.97], [-5.85, 3.9, 12.97], [0.0, 0.0, 14.92], [1.95, 1.95, 14.92], [1.95, 1.95, 16.88], [0.0, 1.95, 16.88], [-5.85, 3.9, 16.88], [0.0, 0.0, 18.83], [1.95, 1.95, 18.83], [1.91, 1.93, 20.75], [0.02, 1.97, 20.76], [-5.83, 3.91, 20.76], [3.87, 3.87, 22.81], [-5.83, 5.87, 22.71], [1.87, 1.89, 24.56], [0.04, 1.98, 24.61], [-5.82, 3.95, 24.63], [0.0, 3.9, 7.34], [-1.95, 1.95, 7.13], [-1.95, 1.95, 9.03], [-0.0, 5.85, 9.07], [1.95, 3.9, 9.07], [0.0, 3.9, 11.08], [-1.95, 1.95, 11.04], [-1.95, 1.95, 12.97], [-3.9, 1.95, 12.97], [1.95, 3.9, 12.97], [0.0, 3.9, 14.92], [-1.95, 1.95, 14.92], [-1.95, 1.95, 16.88], [-3.9, 1.95, 16.88], [1.95, 3.9, 16.88], [0.0, 3.9, 18.83], [-1.95, 1.95, 18.83], [-2.0, 1.93, 20.77], [-3.88, 1.96, 20.76], [1.98, 3.91, 20.76], [-0.04, 3.88, 22.8], [-1.93, 1.97, 22.7], [-2.03, 1.89, 24.58], [-3.86, 1.98, 24.6], [1.99, 3.95, 24.61], [0.96, 2.93, 48.87], [2.26, 4.24, 47.34], [0.96, 2.93, 45.8], [-6.3, 5.04, 42.77], [-4.99, 6.35, 41.24], [-6.3, 5.04, 39.7], [-5.0, 6.34, 36.62], [0.99, 2.97, 35.08], [-5.0, 6.34, 33.54], [1.0, 2.97, 30.53], [2.32, 4.26, 29.0], [1.04, 2.94, 27.48], [-1.38, 5.27, 48.87], [-3.98, 2.68, 47.34], [-1.39, 5.27, 45.8], [-0.83, 3.48, 42.77], [0.47, 4.79, 41.24], [-0.84, 3.48, 39.7], [0.47, 4.78, 36.62], [-1.35, 5.31, 35.08], [0.46, 4.78, 33.54], [-1.32, 5.3, 30.52], [-3.93, 2.71, 28.99], [-1.36, 5.32, 27.47], [-2.16, 2.15, 48.87], [-0.86, 3.46, 47.34], [-2.17, 2.15, 45.8], [2.29, 4.26, 42.77], [-0.31, 1.67, 41.24], [2.28, 4.26, 39.7], [-0.31, 1.66, 36.62], [-2.13, 2.19, 35.08], [-0.32, 1.66, 33.54], [-2.11, 2.19, 30.51], [-0.8, 3.49, 28.97], [-2.11, 2.16, 27.46], [-3.73, 7.61, 48.87], [-6.32, 5.02, 47.34], [-3.73, 7.62, 45.8], [-3.18, 5.82, 42.77], [-5.77, 3.23, 41.24], [-3.18, 5.82, 39.7], [-5.78, 3.22, 36.62], [-3.69, 7.65, 35.08], [-5.78, 3.22, 33.54], [-3.68, 7.64, 30.56], [-6.27, 5.04, 29.02], [-3.67, 7.64, 27.48], [-4.51, 4.49, 48.87], [-3.2, 5.8, 47.34], [-4.51, 4.49, 45.8], [-3.96, 2.7, 42.77], [-2.65, 4.01, 41.24], [-3.96, 2.7, 39.7], [-2.66, 4.0, 36.62], [-4.47, 4.53, 35.08], [-2.66, 4.0, 33.54], [-4.45, 4.51, 30.55], [-3.16, 5.83, 29.02], [-4.45, 4.53, 27.48]], "relaxed_positions_A": [[-3.9, 3.9, 7.34], [-1.95, 5.85, 7.13], [-1.95, 5.85, 9.03], [-3.9, 5.85, 9.07], [-1.95, 3.9, 9.07], [-3.9, 3.9, 11.08], [-1.95, 5.85, 11.04], [-1.95, 5.85, 12.97], [-3.9, 5.85, 12.97], [-1.95, 3.9, 12.97], [-3.9, 3.9, 14.92], [-1.95, 5.85, 14.92], [-1.95, 5.85, 16.88], [-3.9, 5.85, 16.88], [-1.95, 3.9, 16.88], [-3.9, 3.9, 18.83], [-1.95, 5.85, 18.83], [-1.98, 5.83, 20.76], [-3.89, 5.87, 20.76], [-1.93, 3.92, 20.77], [-3.93, 3.88, 22.82], [-1.94, 5.88, 22.73], [-2.01, 5.79, 24.58], [-3.86, 5.89, 24.66], [-1.92, 3.94, 24.62], [-7.8, 3.9, 7.34], [-5.86, 5.85, 7.13], [1.95, 1.95, 9.03], [-0.0, 1.95, 9.07], [-5.85, 3.9, 9.07], [-7.8, 3.9, 11.08], [-5.85, 5.85, 11.04], [1.95, 1.95, 12.97], [0.0, 1.95, 12.97], [-5.85, 3.9, 12.97], [0.0, 0.0, 14.92], [1.95, 1.95, 14.92], [1.95, 1.95, 16.88], [0.0, 1.95, 16.88], [-5.85, 3.9, 16.88], [0.0, 0.0, 18.83], [1.95, 1.95, 18.83], [1.92, 1.93, 20.75], [0.02, 1.96, 20.77], [-5.83, 3.91, 20.76], [3.88, 3.88, 22.82], [-5.83, 5.86, 22.73], [1.89, 1.9, 24.57], [0.04, 1.98, 24.63], [-5.82, 3.94, 24.66], [0.0, 3.9, 7.34], [-1.95, 1.95, 7.13], [-1.95, 1.95, 9.03], [-0.0, 5.85, 9.07], [1.95, 3.9, 9.07], [0.0, 3.9, 11.08], [-1.95, 1.95, 11.04], [-1.95, 1.95, 12.97], [-3.9, 1.95, 12.97], [1.95, 3.9, 12.97], [0.0, 3.9, 14.92], [-1.95, 1.95, 14.92], [-1.95, 1.95, 16.88], [-3.9, 1.95, 16.88], [1.95, 3.9, 16.88], [0.0, 3.9, 18.83], [-1.95, 1.95, 18.83], [-1.98, 1.93, 20.76], [-3.89, 1.96, 20.77], [1.97, 3.91, 20.77], [-0.03, 3.88, 22.81], [-1.93, 1.96, 22.72], [-2.01, 1.9, 24.58], [-3.86, 1.98, 24.62], [1.99, 3.94, 24.64], [0.94, 2.89, 48.89], [2.25, 4.2, 47.35], [0.94, 2.89, 45.82], [-6.31, 5.0, 42.79], [-5.01, 6.31, 41.26], [-6.32, 5.0, 39.72], [-5.01, 6.3, 36.63], [0.98, 2.92, 35.1], [-5.02, 6.3, 33.56], [1.0, 2.96, 30.49], [2.33, 4.26, 28.97], [1.03, 2.94, 27.44], [-1.4, 5.23, 48.89], [-4.0, 2.64, 47.35], [-1.4, 5.23, 45.82], [-0.85, 3.44, 42.79], [0.46, 4.75, 41.26], [-0.85, 3.44, 39.72], [0.45, 4.74, 36.63], [-1.37, 5.27, 35.1], [0.45, 4.74, 33.56], [-1.32, 5.29, 30.48], [-3.93, 2.71, 28.95], [-1.36, 5.32, 27.42], [-2.18, 2.11, 48.89], [-0.87, 3.42, 47.35], [-2.18, 2.11, 45.82], [2.27, 4.22, 42.79], [-0.32, 1.62, 41.26], [2.27, 4.22, 39.72], [-0.33, 1.62, 36.63], [-2.15, 2.14, 35.1], [-0.33, 1.62, 33.56], [-2.11, 2.18, 30.47], [-0.8, 3.49, 28.93], [-2.11, 2.16, 27.42], [-3.74, 7.57, 48.89], [-6.34, 4.98, 47.35], [-3.74, 7.57, 45.82], [-3.19, 5.78, 42.79], [-5.79, 3.18, 41.26], [-3.19, 5.78, 39.72], [-5.79, 3.18, 36.63], [-3.71, 7.61, 35.1], [-5.8, 3.18, 33.56], [-3.68, 7.64, 30.51], [-6.26, 5.04, 28.98], [-3.67, 7.64, 27.44], [-4.52, 4.45, 48.89], [-3.22, 5.76, 47.35], [-4.52, 4.45, 45.82], [-3.97, 2.66, 42.79], [-2.67, 3.97, 41.26], [-3.98, 2.66, 39.72], [-2.67, 3.96, 36.63], [-4.49, 4.49, 35.1], [-2.67, 3.96, 33.56], [-4.45, 4.51, 30.51], [-3.16, 5.83, 28.98], [-4.45, 4.53, 27.44]], "largest_force_eV_per_A": 0.023}, "run_times": ["structure search with the learned potential PET-MAD and D3 (135 atoms): 251 s on 16 vCPUs (AMD EPYC).", "r²SCAN+rVV10 potentials and edges of a bulk crystal in our DFT code, 2 runs (3 to 5 atoms): 4 to 9 s each on 16 vCPUs (AMD EPYC).", "HSE06 band edges of a bulk crystal in our DFT code, 2 runs (3 to 5 atoms): 5 to 17 s each on 16 vCPUs (AMD EPYC, Intel Xeon).", "r²SCAN+rVV10 relaxation of a slab in our DFT code, 5 runs (60 to 135 atoms): 47 to 415 s each on 16 vCPUs (AMD EPYC, Intel Xeon).", "r²SCAN+rVV10 single point of a slab in our DFT code, 5 runs (60 to 135 atoms): 41 to 233 s each on 16 vCPUs (AMD EPYC, Intel Xeon)."]}